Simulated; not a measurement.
{"material": "amorphous As₃₂Ga₁₅Se₅₃", "family": "chalcogenide glasses", "design": {"Ge": 0, "As": 32, "Sb": 0, "Si": 0, "Ga": 15, "chalcogens": {"Se": 100}}, "nominal_atomic_percent": {"As": 32, "Ga": 15, "Se": 53.0}, "method": "One small cell of this glass, which a learned potential quenched from the melt. r²SCAN-D3 in the DFT code relaxed the atoms without spin, in a cell whose volume the potential had set, and HSE06 was run on the result. A gap lies between a cell's highest filled and lowest empty levels at Γ. The gap without tail states leaves about four orbitals per hundred atoms out of each band. The formation energy is from the elements' crystals, with no correction. The quench is many orders of magnitude faster than any real melt's, and the glass has no hydrogen or pores, so a deposited film may be denser or lighter. This composition may crystallise or unmix when it is really melted. In tests r²SCAN-D3 lowered the potential's resting cells by 20 to 75 meV/atom, so the potential's structures are approximate.", "check_against_measurements": "None of these values has been checked against measurements.", "atoms_in_the_cell": {"As": 26, "Ga": 12, "Se": 43}, "shows_crystalline_order": false, "formation_energy_ev_per_atom": -0.213, "r2scan_gap_ev": 0.778, "r2scan_gap_without_tail_states_ev": 1.608, "hse06_gap_ev": 1.233, "hse06_gap_without_tail_states_ev": 2.097, "relaxation": {"converged": true, "steps": 9, "energy_change_ev": -1.871, "largest_force_left_ev_per_angstrom": 0.036}, "structure_from_the_learned_potential": {"cubic_cell_side_angstrom": 13.184, "positions_angstrom": {"As": [[1.964, 11.6, 1.481], [2.363, 9.062, 10.879], [4.623, 1.502, 0.987], [8.19, 10.361, 7.934], [3.637, 10.713, 7.682], [3.125, 9.581, 4.42], [12.606, 1.981, 9.05], [5.264, 1.743, 4.369], [8.161, 0.185, 0.673], [5.113, 9.649, 5.967], [7.671, 1.072, 7.719], [1.724, 7.766, 7.291], [3.675, 8.545, 8.847], [10.568, 10.42, 0.578], [11.173, 3.97, 11.685], [1.475, 0.55, 9.316], [5.866, 8.965, 10.392], [1.632, 10.052, 6.35], [1.927, 3.461, 5.97], [9.527, 7.438, 9.012], [11.539, 7.39, 7.175], [1.242, 9.144, 0.985], [12.852, 12.61, 1.91], [11.011, 0.59, 10.44], [5.311, 1.833, 11.758], [12.591, 11.876, 11.055]], "Ga": [[3.652, 6.243, 13.098], [4.703, 3.519, 7.822], [7.57, 10.8, 3.757], [7.552, 4.3, 9.971], [11.88, 3.612, 2.34], [8.96, 8.989, 1.845], [11.159, 4.392, 5.619], [11.571, 7.136, 1.062], [9.287, 1.643, 4.018], [13.09, 0.899, 4.726], [8.525, 6.893, 4.048], [5.54, 7.575, 2.089]], "Se": [[3.104, 11.832, 3.563], [0.419, 1.761, 2.456], [6.142, 6.73, 4.181], [4.364, 9.829, 12.056], [8.98, 5.317, 5.721], [2.341, 6.682, 11.131], [12.873, 8.442, 2.626], [9.024, 12.622, 2.876], [12.517, 11.848, 4.121], [6.131, 11.719, 5.361], [0.185, 11.781, 8.767], [9.209, 6.576, 1.674], [10.995, 1.716, 12.547], [13.119, 8.249, 8.805], [11.258, 8.608, 12.346], [12.515, 4.974, 0.341], [1.86, 1.075, 6.093], [4.316, 3.835, 5.311], [8.883, 11.545, 12.431], [12.55, 5.203, 3.931], [5.853, 12.631, 0.836], [2.904, 3.962, 0.316], [8.715, 6.234, 10.971], [7.074, 3.335, 12.189], [7.607, 8.037, 7.641], [7.37, 2.259, 5.521], [9.574, 3.138, 2.23], [1.301, 0.012, 11.686], [3.466, 3.354, 11.292], [2.377, 3.918, 8.263], [6.385, 11.1, 9.424], [5.419, 1.31, 8.517], [9.003, 2.816, 8.718], [0.111, 3.636, 10.615], [6.098, 2.778, 2.363], [5.981, 6.394, 0.078], [12.096, 5.162, 7.682], [9.338, 9.214, 4.327], [11.054, 1.876, 5.722], [5.892, 5.359, 8.646], [9.786, 9.744, 9.641], [6.606, 9.747, 1.741], [2.959, 7.555, 1.889]]}}, "structure_relaxed_by_dft": {"cubic_cell_side_angstrom": 13.184, "positions_angstrom": {"As": [[2.101, 11.346, 1.421], [1.959, 9.185, 11.082], [4.629, 1.499, 0.813], [8.056, 10.529, 8.117], [3.457, 11.144, 7.762], [3.178, 9.526, 4.557], [12.652, 1.95, 9.199], [5.309, 1.826, 4.152], [8.119, 0.068, 0.66], [5.021, 9.92, 6.232], [7.627, 1.21, 7.454], [1.66, 7.909, 7.357], [3.243, 9.027, 8.984], [10.656, 10.376, 0.579], [11.089, 3.758, 11.905], [1.677, 0.81, 9.504], [5.459, 8.914, 10.378], [1.619, 10.186, 6.342], [1.861, 3.216, 5.983], [9.351, 7.52, 8.779], [11.348, 7.147, 7.181], [1.317, 8.976, 1.083], [12.952, 12.457, 1.861], [11.218, 0.394, 10.533], [5.402, 1.862, 11.656], [12.965, 11.955, 11.269]], "Ga": [[3.629, 6.292, 13.037], [4.716, 3.652, 7.71], [7.548, 10.746, 3.858], [7.582, 4.308, 9.808], [11.998, 3.462, 2.349], [9.113, 9.025, 1.936], [11.258, 4.277, 5.634], [11.538, 7.054, 1.114], [9.35, 1.565, 3.914], [13.089, 0.72, 4.756], [8.448, 6.881, 4.128], [5.637, 7.592, 1.981]], "Se": [[3.29, 11.641, 3.458], [0.534, 1.587, 2.528], [6.086, 6.624, 4.086], [4.043, 10.118, 11.938], [9.172, 5.466, 5.892], [2.161, 6.812, 11.22], [12.82, 8.393, 2.683], [9.103, 12.521, 2.876], [12.563, 11.691, 4.09], [6.193, 11.844, 5.433], [0.531, 11.884, 8.962], [9.226, 6.608, 1.766], [10.992, 1.434, 12.672], [12.909, 8.426, 8.673], [11.316, 8.508, 12.385], [12.522, 4.903, 0.409], [1.778, 0.81, 6.252], [4.169, 3.776, 5.183], [8.786, 11.349, 12.476], [12.8, 4.942, 3.982], [5.826, 12.583, 0.9], [2.919, 4.008, 0.238], [9.084, 6.1, 10.606], [7.194, 3.38, 12.005], [7.342, 8.276, 7.561], [7.424, 2.48, 5.255], [9.669, 3.101, 2.178], [1.527, 0.3, 11.862], [3.409, 3.236, 11.256], [2.402, 4.073, 8.127], [6.18, 11.064, 9.584], [5.347, 1.389, 8.156], [8.977, 2.765, 8.567], [13.168, 3.641, 10.787], [6.047, 2.905, 2.156], [5.96, 6.713, 12.995], [12.158, 5.032, 7.746], [9.333, 9.203, 4.439], [11.017, 1.75, 5.697], [5.937, 5.442, 8.55], [9.717, 9.685, 9.696], [6.75, 9.766, 1.792], [3.042, 7.457, 1.968]]}}, "run_times": ["a learned potential's quench at 0.5 K/ps in LAMMPS, 4 melts to a run, 4 runs (400 atoms): 7,594 to 7,776 s each on 4 vCPUs (AMD EPYC).", "a learned potential's quench of 6 small cells in LAMMPS (81 atoms): 221 s on 4 vCPUs (AMD EPYC).", "r²SCAN-D3 relaxation, 6 runs (81 atoms): 70 to 388 s each on 16 vCPUs (AMD EPYC, Intel Xeon).", "r²SCAN-D3 single point, 6 runs (81 atoms): 8 to 23 s each on 16 vCPUs (AMD EPYC, Intel Xeon).", "HSE06 single point, 6 runs (81 atoms): 28 to 56 s each on 16 vCPUs (AMD EPYC, Intel Xeon)."]}